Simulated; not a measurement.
{"formula": "Y5PTe4", "space_group": "I4/mmm", "property": "orbital make-up of the electronic states", "method": {"name": "r²SCAN+rVV10, with Löwdin's projections of the states", "program": "our DFT code", "known_error": "In our tests on 61 crystals, our DFT code and VASP agreed within 0.05 eV on a centre and 1 point on a share nine times in ten, but another choice of orbitals often changes a share by 10 to 60% of itself, and typically moves a centre by 0.1 eV, or by 0.3 for an early metal's d and 0.7 for a metal's p."}, "notes": ["Our DFT code projects the states on free atoms' orbitals, made orthogonal by Löwdin's method, and our own script averages over energy, so counts and shares are approximate.", "A shell's centre is the mean energy of the middle 80% of its filled states, over all its element's atoms, and its marks are the means around their 10% and 90% points. Its count includes its share of the bonds, so a formally empty shell has one too.", "Energies are from the Fermi level, and states are counted down to −17 eV. A shell may have gaps between its marks, so its centre is a mean and needn't be a level. Weight in a distant band can pull a mark far out, and the centre too.", "Densities of states are of both spins, and are converged to about 5%, except beside narrow peaks and in dips. Those at the Fermi level are averaged over about 0.1 eV, so beside a steep edge they take in its tail.", "The rest of the states lies in shells that aren't named, such as most elements' outer s, or in no orbital, as between the atoms. Most metals' empty p shells aren't projected on, so their neighbours' counts and shares take in part of that weight.", "The d shell of Y is wide enough to take in part of the neighbours' states, so its weight in the filled states and at the Fermi level can be too high.", "These states are calculated without spin–orbit coupling, which would split Te 5p."], "structure": {"cell": {"a": 4.217, "c": 31.157}, "sites": [["Y", "2a", 0, 0, 0], ["Y", "4e", 0, 0, 0.211], ["Y", "4e", 0, 0, 0.4143], ["P", "2b", 0, 0, 0.5], ["Te", "4e", 0, 0, 0.102], ["Te", "4e", 0, 0, 0.3098]], "relaxed_in": "r²SCAN+rVV10", "starting_structure": "a guess, made by putting other elements into a known structure and scaling its cell"}, "values": {"filled_shells": {"Y 4d": {"electrons_per_atom": 2.2, "centre_eV": null, "lower_mark_eV": null, "upper_mark_eV": -0.3}, "P 3p": {"electrons_per_atom": 4.0, "centre_eV": -3.33, "lower_mark_eV": -4.5, "upper_mark_eV": -2.6}, "Te 5s": {"electrons_per_atom": 1.6, "centre_eV": -12.61, "lower_mark_eV": -13.1, "upper_mark_eV": -12.0}, "Te 5p": {"electrons_per_atom": 4.5, "centre_eV": -4.28, "lower_mark_eV": -5.6, "upper_mark_eV": -3.1}}, "states_at_the_fermi_level_per_eV_per_atom": 0.4, "mean_states_per_eV_per_atom_in_ranges_from_the_fermi_level": {"−1.5 to 0 eV": 0.27, "−0.3 to 0 eV": 0.39, "0 to 0.3 eV": 0.4, "0 to 1.5 eV": 0.67}, "shares_at_the_fermi_level_percent": {"Y 4d": 82, "Te 5p": 8, "P 3p": 1, "Te 5s": 1, "the rest": 7}, "states_at_the_fermi_level_per_eV_per_atom_of_its_element": {"Y 4d": 0.66, "P 3p": 0.053, "Te 5s": 0.006, "Te 5p": 0.086}}, "ground_state": {"method": "r²SCAN+rVV10", "program": "our DFT code", "energy_above_hull_meV_per_atom": 47, "magnetic_order": "none"}, "notes_on_the_results": {"notes": ["Part of Y 4d lies far down, among the s bands, which pull its lower mark down to −9.0 eV, and can pull its centre too, which comes out at −3.19 eV, so neither is given as a value.", "Within 1.5 eV of the Fermi level the density of states, per eV and atom and averaged over about 0.1 eV, is highest (1.21) at +1.45 eV. Within 1.5 eV of the Fermi level it is lowest (0.014) at the lower end of that range."]}, "run_times": {"this_property": ["Our DFT code, r²SCAN+rVV10 single point with density of states (10 atoms, 9×9×9 k-mesh, 16×16×16 k-mesh for the density of states): 48 s on 16 vCPUs (AMD EPYC)."]}}